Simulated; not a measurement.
{"film": "amorphous In–Ga oxide (In:Ga = 1:1)", "defect": "an added N₂ molecule", "series": "N₂ molecules in amorphous In–Ga oxide (In:Ga = 1:1), from site to site", "method": "Plane-wave PAW DFT in our DFT code, at the one k-point (¼, ¼, ¼) and at the film's own fixed lattice. r²SCAN found the structures, with the middle of a smooth cutoff at 330 eV in the searches and then at 540 eV. HSE06, DD-PBE0 and HISS are single points at those structures, at 510 eV. DD-PBE0 has 1/ε∞ = 0.275 of exact exchange, by the film's calculated ε∞, and HISS is a double range-separated hybrid. An even number of electrons was relaxed without spin, and then tested for a lower magnetic state in r²SCAN, but not in the hybrids. \"HSE06, relaxed\" is no single point, but has each structure converged again in HSE06. At each charge DFT relaxed starting structures about the site. Where a first round of those gave a form of the wanted sort, with an even number of electrons, a learned potential proposed more. The lowest form of that sort was taken, which needn't be the lowest in the cell. Where hops were searched, it then settled, step by step, into any lower minimum that it reaches with its charge kept, either over less than 0.2 eV or, if that minimum is no hop away, by a way no higher than its lowest hop. The film wasn't annealed about it. Only whole, neutral N₂ was searched. The first starts lay within about 3.5 Å of the chosen O, and were followed wherever they relaxed to. No dispersion correction was added, which would lower a molecule's energy in the film. Its turning and rattling are treated as harmonic vibrations, which is crude in a wide void. A formation energy counts from the free molecule at rest. The edges are from a 2×2×2 mesh through Γ. Electrons that spread over more than a quarter of the atoms are the band's, and give no value. Atoms' charges and spins, lengths and harmonic wavenumbers are r²SCAN's, the last with all but the defect's own atoms held. A free energy adds the ideal gases, those atoms' modes and an O₂'s spin states, less the chosen O's three modes for each O of the film that those atoms include or replace, and no other change in the film's vibrations or edges. To see whether the glass itself had relaxed, each of r²SCAN's forms was undone and relaxed, which can miss a gain. A form one hop away wasn't, and may include one. It's the end of a hop that was recorded, and others may end lower. In, Ga and Zn count as bonded to O, F or N within 2.65, 2.35 and 2.5 Å, and to Cl within 0.35 more. Two anions are bonded within 2.1 Å, or 2.3 with Cl. A metal's count of O leaves out an added O₂. Its bond to O is broken or made if it passes that length by 0.15 Å on both sides. Coordinates are in Å from the middle of the defect's anions, or from the O that has most of a lone hole, as are a form's distances to the chosen site and to other forms. The film's change leaves out any atom that is added or taken out, with its bonds.", "film's_making": "The film is modelled by 8 cubic, periodic and stoichiometric cells of 180 atoms, with no surface and no hydrogen of their own. A learned potential cooled each from a melt, at 10 K/ps from 1,900 to 700 K, at no pressure. r²SCAN relaxed the cells to zero pressure, though a cube keeps a shear stress of about 1 GPa, and aged them: it put a vacancy (neutral, and +2) or a proton at each O, or a hydride beside each metal atom, relaxed, undid that and relaxed again, and kept any form that was over 0.04 eV lower with no O–O or metal–metal bond. A wider search can still find lower ones. A sputtered or ALD film isn't made so, and its structure may differ.", "known_errors": "At 30 sites of ten such defects in three compositions, r²SCAN's search was repeated with up to twice the starts and other random shakes. Of their 55 forms, 51 kept their energy within 0.05 eV. The other four differed by 0.3 to 0.5 eV (20 to 35% of r²SCAN's mean gap), two each way, so a search can miss a lower form. In cells four times as large, relaxed again in r²SCAN at the lower cutoff and with no new search, 55 formation energies moved by 0.13 eV, and 39 levels by 0.12 (root mean squares; both about 9% of that gap). Those of charged added O, of two holes and of two trapped electrons moved by up to 0.5. At the same structures, 16 r²SCAN levels differed in VASP by 0.04 eV, and 47 formation energies by 0.08 (root mean squares; 3 and 6% of that gap).", "lab_check": "No energy or level of this defect in an amorphous film was compared with a measurement, so those and their trends with composition are unchecked.", "cell": {"atoms": "In36 Ga36 O108", "side_Å": 13.2, "film's_density_g/cm³": 6.02}, "site": "cell 3, site 175, an O that was chosen beside its cell's widest void", "cell's_gap_eV": {"r²SCAN": 1.75, "HSE06": 2.8, "DD-PBE0": 3.75, "HISS": 3.79, "HSE06, relaxed": 2.83}, "charges": [{"charge": "0", "starting_structures": "27", "it_is": "an N₂ molecule", "bonds": ["N–N at 1.094 Å"], "its_anions": [{"atom": "N", "its_metals_(and_how_many_O_each_has)": "none", "Bader_charge_e": -0.02}, {"atom": "N", "its_metals_(and_how_many_O_each_has)": "none", "Bader_charge_e": -0.06}], "from_the_chosen_site_Å": 2.53, "film's_change": {"furthest_move": "O by 0.16 Å"}, "atoms_within_3.5_Å_xyz": "N 0.13 -0.47 -0.24; N -0.13 0.47 0.24; O 2.27 -0.21 1.35; O 2.38 0.07 -1.45; O -0.72 1.77 -2.14; O -1.78 -0.94 -2.07; O -1.18 -2.57 0.58; Ga 1.47 1.17 2.24; Ga -1.08 -2.51 -1.28; O -2.90 -0.04 0.83; O -0.15 0.63 2.96; In -2.72 0.75 -1.12; In 1.35 1.50 -2.47; O -2.05 2.62 -0.10; Ga -2.69 -1.82 1.27", "its_own_atoms'_wavenumbers_cm⁻¹": [2388, 278, 238, 210, 174, 134], "formation_energy_eV": {"r²SCAN": 0.86, "HSE06": 1.19, "DD-PBE0": 1.15, "HISS": 1.01, "HSE06, relaxed": 1.19}, "to_add_for_a_free_energy_eV": {"against": "1 bar of N₂", "100 °C": 0.61}}], "note_on_the_runs": "A run of rough relaxations has up to four, with the time of all and the steps of the longest.", "run_times": ["rough r²SCAN relaxations of a search, in our DFT code, 8 runs (180 to 182 atoms): 110 to 2,249 s each on 4 vCPUs (AMD EPYC, Intel Xeon).", "relaxations with a learned potential, and not DFT (182 atoms): 8 s on one shared H100.", "r²SCAN relaxation and single point, in our DFT code (182 atoms): 377 s on 8 vCPUs (Intel Xeon).", "single points in HSE06, DD-PBE0, HISS, with the search for lower states, in our DFT code (182 atoms): 43 s on one H100.", "HSE06 relaxation and single point, in our DFT code (182 atoms): 24 s on one H100.", "r²SCAN force constants by finite differences, in our DFT code, 2 runs (180 to 182 atoms): 582 to 1,295 s each on 8 vCPUs (Intel Xeon).", "the molecule N₂ in each method, with its modes, in our DFT code (2 atoms): 189 s on 8 vCPUs (AMD EPYC).", "rough r²SCAN relaxations of a search, in our DFT code (180 atoms): 62 s on 8 vCPUs (AMD EPYC).", "r²SCAN relaxation and single point, in our DFT code (180 atoms): 14 s on one H200.", "single points in HSE06, DD-PBE0, HISS, with the search for lower states, in our DFT code (180 atoms): 44 s on one H200.", "HSE06 relaxation and single point, in our DFT code (180 atoms): 23 s on one H200.", "single points in r²SCAN, HSE06, DD-PBE0, HISS, with the search for lower states, in our DFT code (180 atoms): 140 s on one H200.", "single points in HSE06, with the search for lower states, in our DFT code (180 atoms): 39 s on one H200."]}